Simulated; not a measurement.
{"reaction": "Ni(CH2CHCH2)Cp + SiH2I2 → NiCpI + SiH2ICH2CHCH2", "what": "Exchange of ligands in the gas: CH2CHCH2 on Ni changes places with I on the Si of SiH2I2.", "abbreviations": {"Cp": "cyclopentadienyl, C5H5", "CH2CHCH2": "allyl"}, "about": "One reaction of two uncharged molecules in the gas. The first is a precursor for atomic layer or chemical vapour deposition, a fragment of one or the product of its earlier exchanges, and the other a co-reactant, etchant, by-product or radical that it may meet. Such reactions run where doses overlap, and are only analogues of those on a surface. The reaction was listed by rule, so the same pair may react faster in another way, and its molecules may never have been made. Each is taken as a monomer, though some, such as BH3 and many of Al's, dimerise. Formulas show which atoms are joined, and no multiple bonds.", "method": {"program": "PySCF 2.15.1, in Gaussian basis sets with density fitting. Elements beyond Kr have scalar-relativistic core potentials, and lighter ones no relativity.", "search": "The learned potential OrbMol-v2 searched each molecule's shapes, conformers and spins. It sought the path from random guesses with the bonds half made, and by drawing the free molecules together, and followed each saddle down on both sides. Isomers of one complex are taken to interconvert freely.", "structures": "The lowest few forms of each molecule and the lowest path's saddles were relaxed in ωB97X-D3(BJ), in def2-TZVP with def2-SVP on C and H. So were that path's intermediates, and the reactants' complex and the deepest one where the potential binds them by over 34 kJ/mol, in one whole spin. That functional also gave the harmonic vibrations (by finite differences), the dipoles, the Mayer bond orders and the Hirshfeld charges, whose free atoms are spherical, spin-restricted Hartree–Fock ones.", "energies": "Single points on those structures in def2-TZVPD, with no counterpoise correction. ωB97M-V is the main method, and each molecule has the spin that is lowest in it. Open shells are unrestricted, and so is a singlet saddle, pair's complex or molecule with a partly filled d shell, where ωB97X-D3(BJ) finds that lower. Those states were tested for stability only in that functional, from which the others start. The d⁰ molecules of Cr, Ru and Os were tested too, unless a doubt says otherwise, but are taken as open shells only where all four functionals prefer that by 8 kJ/mol or more, since exact exchange favours it. Other singlet molecules are restricted and untested. r²SCAN has no exact exchange, and usually puts barriers too low. Spin–orbit coupling is left out, but for the levels of free O, OH and halogen atoms, which are from separate first-order PBE0 runs in our DFT code.", "CCSD(T)": "On restricted Hartree–Fock orbitals with a frozen core, in def2-TZVPP, plus MP2's change on going to def2-QZVPP. It isn't extrapolated to a complete basis. Transition metals' outer s and p shells, and the d shells of Ga to Br and In to I, are correlated in these valence bases with no counterpoise correction, which overbinds their saddles and complexes (by up to 26 kJ/mol, or 39%, in a few tests in MP2).", "thermal_terms": "Ideal gases at 1 bar, of rigid rotors with unscaled harmonic vibrations, each in one conformer. The entropy of modes under about 100 cm⁻¹ is damped by Grimme's formula. All the methods share these terms.", "rates": "Transition-state theory from the free reactants over each saddle, with Eckart's tunnelling. That is in series with their meeting, as hard spheres 5 Å across, and with the products' parting, by detailed balance with such a meeting (or for a single product, with its falling apart at kT/h). They're forward rates, in the limit of high pressure, with any complex in a steady state. An error of 10 kJ/mol changes one eightfold at 300 °C. The shared entropies' error can be tenfold too, and isn't in the spread."}, "known_errors": ["Against measurements on small molecules, ωB97M-V missed three of our five marks. Its reaction enthalpies are off by 7 kJ/mol on average (8%) in 27 cases with no transition metal, which passed, and by 20 (24%) in 14 with one, which missed. Its 16 rates of abstraction are off threefold on average, which passed. Its 12 other rates are off twentyfold, and their changes between like cases by 106%, which missed. The worst are its only two of transition metals: Ti(NMe2)4 with NH3 is ten million times too slow, for no known reason, and Fe(CO)4 with H2, which changes spin, 20,000 times too fast. Its 20 activation energies are off by 7 kJ/mol (42%), which missed. In that order CCSD(T), which lacks that Ti case, is off by 6%, 16%, elevenfold, eightfold and 21%. Four more cases have no calculated rate. Nearly all the rates are of silanes and germanes, and none is of Mo, W, Ru, Rh or Ir, nor of an exchange between centres, a silylation, an addition to an oxo or a transfer of O.", "In 47 random cases with a rate, most of them small, a separate search from other random starts gave one over ten times higher in 1 (2%), by 300,000 times, and over ten times lower in 2.", "DFT refines only the potential's lowest saddle for a stage, unless that fails. "], "molecules": {"Ni(CH2CHCH2)Cp": {"spin": "singlet", "reacting_bonds": ["Ni–C 1.94 Å, order 0.55; summed over that group's 3 donor atoms, 1.96"], "charges_e": ["Ni +0.10"], "dipole_D": 0.98, "symmetry_number": 1}, "SiH2I2": {"spin": "singlet", "reacting_bonds": ["Si–I 2.41 Å, order 1.18"], "charges_e": ["Si +0.24"], "dipole_D": 0.84, "symmetry_number": 2}, "NiCpI": {"spin": "triplet", "reacting_bonds": ["Ni–I 2.40 Å, order 1.12"], "charges_e": ["Ni +0.20"], "dipole_D": 4.01, "symmetry_number": 5}, "SiH2ICH2CHCH2": {"spin": "singlet", "reacting_bonds": ["Si–C 1.87 Å, order 1.06"], "charges_e": ["Si +0.29"], "dipole_D": 1.73, "symmetry_number": 1}}, "reaction_enthalpy_at_298_K_kJ_mol": {"ωB97M-V": -28.3, "PW6B95-D3(BJ)": -26.5, "PBE0-D3(BJ)": -28.3, "r²SCAN-D4": 11.8, "CCSD(T)": 25.8, "range": "54.1 kJ/mol, 224% of their mean size", "signs": "differ"}, "of_which_zero_point_kJ_mol": -1.7, "reaction_entropy_at_298_K_J_mol_K": 31.3, "ωB97M-V_reaction_free_energy_at_1_bar_kJ_mol": {"100 °C": -39.3, "200 °C": -41.4, "300 °C": -43.2, "400 °C": -44.9}, "paths": [{"whole_spin": "singlet", "tries": 288, "path": "The lowest found. A lower one may exist.", "stages": [{"saddle_between": "the reactants' complex and an intermediate that of the reacting bonds has only the old Ni–C and the new Ni–I, by descents on the potential, whose saddle is like this one", "imaginary_mode_cm-1": "115i", "enthalpy_over_the_free_reactants_at_298_K_kJ_mol": {"ωB97M-V": 82.7, "PW6B95-D3(BJ)": 72.9, "PBE0-D3(BJ)": 76.1, "r²SCAN-D4": 84.2, "range": "11.3 kJ/mol, 14% of their mean size", "signs": "agree"}, "of_which_zero_point_kJ_mol": 2.2, "entropy_at_298_K_J_mol_K": -184.5, "parting": ["Ni–C 1.94 Å, order 0.90; summed over that group's 3 donor atoms, 1.01", "Si–I 2.51 Å, order 0.88"], "forming": ["Ni–I 2.48 Å, order 0.62", "Si–C 3.18 Å, order 0.08"], "other_bonds_between_the_two": ["Ni–Si 2.70 Å, order 0.24"], "charge_on_the_first_reactants_atoms_e": -0.11, "structure_Å": "Ni 0.00 0.00 0.00; C 1.80 0.63 0.35; H 1.76 1.71 0.59; H 2.16 0.09 1.24; C 2.68 0.39 -0.82; H 2.58 1.11 -1.64; C 3.52 -0.64 -0.99; H 4.11 -0.76 -1.91; H 3.67 -1.39 -0.20; C -0.81 1.79 -0.56; H -0.21 2.59 -1.00; C -1.55 0.81 -1.26; H -1.60 0.67 -2.33; C -2.15 -0.02 -0.28; H -2.74 -0.92 -0.49; C -1.93 0.54 1.03; H -2.28 0.12 1.97; C -1.08 1.64 0.87; H -0.67 2.26 1.66; I 0.52 -2.40 0.33; Si 0.69 -1.62 -2.05; H 0.84 -0.28 -2.61; H 1.79 -2.48 -2.51; I -1.34 -2.53 -3.06"}, {"imaginary_mode_cm-1": "145i", "enthalpy_over_the_free_reactants_at_298_K_kJ_mol": {"ωB97M-V": 63.9, "PW6B95-D3(BJ)": 60.3, "PBE0-D3(BJ)": 60.5, "r²SCAN-D4": 67.2, "range": "6.9 kJ/mol, 11% of their mean size", "signs": "agree"}, "of_which_zero_point_kJ_mol": 4.1, "entropy_at_298_K_J_mol_K": -185.1, "parting": ["Ni–C 2.04 Å, order 0.56; summed over that group's 3 donor atoms, 0.59", "Si–I 3.25 Å, order 0.09"], "forming": ["Ni–I 2.45 Å, order 0.97", "Si–C 2.23 Å, order 0.46"], "other_bonds_between_the_two": ["Ni–Si 2.24 Å, order 0.57"], "charge_on_the_first_reactants_atoms_e": 0.21, "structure_Å": "Ni 0.00 0.00 0.00; C -1.15 -1.15 1.23; H -0.72 -1.45 2.19; H -1.52 -0.12 1.39; C -2.29 -2.04 0.82; H -2.15 -3.11 0.97; C -3.45 -1.60 0.32; H -4.26 -2.30 0.06; H -3.65 -0.54 0.16; C 0.23 0.02 -2.11; H 0.73 -0.78 -2.66; C -1.14 0.05 -1.71; H -1.88 -0.73 -1.93; C -1.42 1.31 -1.07; H -2.39 1.63 -0.68; C -0.21 1.97 -0.91; H -0.04 2.91 -0.38; C 0.83 1.15 -1.52; H 1.89 1.40 -1.54; I 0.95 -3.74 1.97; Si 0.50 -2.18 0.14; H 1.84 -2.06 -0.48; H -0.36 -2.93 -0.80; I 1.75 0.40 1.67"}], "lowest_complexes_found": [{"what": "the products' complex", "enthalpy_over_the_free_reactants_at_298_K_kJ_mol": {"ωB97M-V": -68.5, "PW6B95-D3(BJ)": -63.9, "PBE0-D3(BJ)": -68.6, "r²SCAN-D4": -62.0, "range": "6.6 kJ/mol, 10% of their mean size", "signs": "agree"}, "entropy_at_298_K_J_mol_K": -183.9, "parting": ["Ni–C 2.03 Å, order 0.63; summed over that group's 3 donor atoms, 1.21", "Si–I 3.93 Å, order 0.00"], "forming": ["Ni–I 2.48 Å, order 0.92", "Si–C 1.87 Å, order 1.05"], "charge_on_the_first_reactants_atoms_e": 0.19}, {"what": "an intermediate that of the reacting bonds has only the old Ni–C and the new Ni–I", "enthalpy_over_the_free_reactants_at_298_K_kJ_mol": {"ωB97M-V": 32.4, "PW6B95-D3(BJ)": 25.6, "PBE0-D3(BJ)": 22.9, "r²SCAN-D4": 15.0, "range": "17.4 kJ/mol, 73% of their mean size", "signs": "agree"}, "entropy_at_298_K_J_mol_K": -175.7, "parting": ["Ni–C 1.97 Å, order 0.82; summed over that group's 3 donor atoms, 0.93", "Si–I 2.94 Å, order 0.26"], "forming": ["Ni–I 2.45 Å, order 0.91", "Si–C 2.74 Å, order 0.12"], "other_bonds_between_the_two": ["Ni–Si 2.21 Å, order 0.68"], "charge_on_the_first_reactants_atoms_e": 0.17}]}, {"whole_spin": "triplet", "tries": 176, "path": "The lowest found. A lower one may exist.", "stages": [{"saddle_between": "the reactants' complex and the products' complex, by descents on the potential, whose saddle is like this one", "imaginary_mode_cm-1": "222i", "enthalpy_over_the_free_reactants_at_298_K_kJ_mol": {"ωB97M-V": 78.7, "PW6B95-D3(BJ)": 69.5, "PBE0-D3(BJ)": 63.1, "r²SCAN-D4": 106.9, "range": "43.8 kJ/mol, 55% of their mean size", "signs": "agree"}, "of_which_zero_point_kJ_mol": -0.9, "entropy_at_298_K_J_mol_K": -159.7, "parting": ["Ni–C 2.05 Å, order 0.73; summed over that group's 3 donor atoms, 0.88", "Si–I 2.47 Å, order 0.96"], "forming": ["Ni–I 2.71 Å, order 0.44", "Si–C 2.44 Å, order 0.42"], "charge_on_the_first_reactants_atoms_e": 0.05, "spin_on_them": 1.88, "structure_Å": "Ni 0.00 0.00 0.00; C -3.39 -0.87 0.52; H -3.30 -1.69 1.24; H -4.36 -0.78 0.01; C -2.62 0.27 0.64; H -2.91 1.12 0.00; C -1.42 0.46 1.40; H -1.28 -0.23 2.25; H -1.20 1.51 1.64; C 1.93 -0.06 -1.01; H 2.60 -0.91 -0.94; C 0.90 0.11 -1.99; H 0.64 -0.60 -2.78; C 0.24 1.34 -1.72; H -0.60 1.75 -2.28; C 0.86 1.95 -0.59; H 0.58 2.89 -0.12; C 1.89 1.07 -0.14; H 2.55 1.24 0.71; I -0.56 -2.65 0.05; Si -2.38 -1.91 -1.45; H -2.31 -0.53 -1.96; H -3.61 -2.70 -1.33; I -1.49 -2.99 -3.55"}]}], "rates": {"whole_spin": "triplet", "°C": [100, 200, 300, 400], "log10_rate_constant_cm3_per_molecule_and_s": {"ωB97M-V": [-25.9, -23.5, -21.9, -20.8], "PW6B95-D3(BJ)": [-24.6, -22.5, -21.1, -20.1], "PBE0-D3(BJ)": [-23.7, -21.8, -20.5, -19.6], "r²SCAN-D4": [-29.8, -26.6, -24.5, -23.0], "range": [6.1, 4.8, 4.0, 3.4]}, "ωB97M-V_log10_chance_per_collision": [-16.2, -13.9, -12.3, -11.2], "ωB97M-V_limited_at_300_°C_by": "a saddle", "ωB97M-V_tunnelling_factor_at_the_highest_saddle": [1.0, 1.0, 1.0, 1.0]}, "doubts": ["Some of these results are doubtful; see the notes after them."], "notes_on_the_results": {"doubts": ["CCSD(T) is unsure for Ni(CH2CHCH2)Cp, whose T1 diagnostic is 0.048.", "On the potential the singlet saddle's descent towards the reactants stops in a strained form, about 66 kJ/mol over them. The way between the two wasn't sought, so the barrier may be higher.", "The rate is the triplet path's, which the reactants in their lowest spins can reach only by a change of spin. That crossing wasn't calculated, and can make it far slower.", "The singlet path, which the reactants enter with no crossing, gives a log10 rate constant of -23.5 at 300 °C in ωB97M-V, which is what would remain if they never crossed on the way in."]}, "run_times": ["search over shapes, conformers and spins, with the learned potential OrbMol-v2, 4 runs (5 to 19 atoms): 13 to 191 s each on 4 vCPUs (AMD EPYC).", "ωB97X-D3(BJ) relaxations and vibrations, and single points in four functionals, in PySCF, 3 runs (12 to 19 atoms): 286 to 1,442 s each on 8 vCPUs (AMD EPYC, Intel Xeon).", "ωB97X-D3(BJ) relaxations and vibrations, and single points in four functionals, in PySCF (5 atoms): 118 s on 4 vCPUs (AMD EPYC).", "search for a reaction's path, with the learned potential OrbMol-v2, 4 runs (24 atoms): 945 to 1,528 s each on 16 vCPUs (AMD EPYC, Intel Xeon).", "ωB97X-D3(BJ) saddle search and vibrations, and single points in four functionals, in PySCF, 3 runs (24 atoms): 2,701 to 8,403 s each on 16 vCPUs (AMD EPYC).", "ωB97X-D3(BJ) relaxation of a complex, its vibrations, and single points in four functionals, in PySCF, 2 runs (24 atoms): 5,118 to 6,007 s each on 16 vCPUs (AMD EPYC, Intel Xeon).", "CCSD(T) in a triple-zeta basis, and MP2 in that and a quadruple-zeta one, in PySCF, 2 runs (12 to 19 atoms): 6,221 to 13,515 s each on 32 vCPUs (AMD EPYC).", "CCSD(T) in a triple-zeta basis, and MP2 in that and a quadruple-zeta one, in PySCF (5 atoms): 122 s on 8 vCPUs (AMD EPYC).", "CCSD(T) in a triple-zeta basis, and MP2 in that and a quadruple-zeta one, in PySCF (12 atoms): 751 s on 16 vCPUs (AMD EPYC)."]}